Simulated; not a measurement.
{"formula": "K4ZnCl6", "space_group": "R-3c", "property": "effective masses", "method": {"name": "r²SCAN+rVV10 without spin–orbit coupling or phonons, as the bare bands' conductivity masses, averaged over each edge's carriers at 300 K", "program": "The DFT code and BoltzTraP2 26.3.1", "known_error": "We have no test on bands as narrow as its holes', whose masses depend strongly on the functional, and whose real carriers often hop as small polarons, while in our tests the electrons' masses of 12 semiconductors were 8% off HSE06's."}, "notes": ["A carrier's mass is the harmonic mean over directions.", "The distance to the next band is the least at one k-point, among the states within 0.1 eV of the edge.", "Coordinates of k are in the reciprocal axes of the conventional cell.", "The remaining notes are on the crystal's structure and ground state.", "The gap of a halide in r²SCAN+rVV10 is typically 25 to 35% too narrow, by our tests."], "values": {"electron_mass_mₑ": 0.53, "electron_masses_by_direction_mₑ": {"in the ab plane": 0.54, "along c": 0.51}, "electron_density_of_states_mass_mₑ": 0.52, "effective_density_of_conduction_states_at_300_K_per_cm3": 9.3e+18, "conduction_bottom_at": "Γ", "distance_to_the_next_conduction_band_eV": 0.75, "hole_mass_mₑ": 7.4, "hole_masses_by_direction_mₑ": {"in the ab plane": 6.0, "along c": 13}, "hole_density_of_states_mass_mₑ": 12, "effective_density_of_valence_states_at_300_K_per_cm3": 1e+21, "valence_top_at": "zone-boundary point k = (0, 0.5, 1)", "distance_to_the_next_valence_band_eV": 0.0}, "structure": {"cell": {"a": 11.779, "c": 14.671}, "sites": [["K", "6a", 0, 0, 0.25], ["K", "18e", 0.3748, 0, 0.25], ["Zn", "6b", 0, 0, 0], ["Cl", "36f", 0.0293, 0.1861, 0.402]], "relaxed_in": "r²SCAN+rVV10", "starting_structure": "a guess, made by putting other elements into another crystal's structure, and relaxing or resizing it with learned potentials"}, "ground_state": {"method": "r²SCAN+rVV10", "program": "dft", "energy_above_hull_meV_per_atom": 17, "magnetic_order": "none"}, "run_times": {"this_property": ["r²SCAN+rVV10 single point with band energies, 6 runs (22 atoms, 3×3×3 k-mesh): from 4 s (bands at 16 k-points) to 33 s (bands at 320 k-points) on 16 vCPUs, summing to 1.7 min.", "BoltzTraP2, band interpolation and Boltzmann transport (22 atoms, 12 bands, 370 irreducible k-points): 8 s on 4 vCPUs (Intel Xeon).", "Together these used 28 vCPU-minutes."]}}